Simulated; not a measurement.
{"subject": "Diffusion of C as an interstitial along the coincidence interface of C54 TiSi2(001) with Ti-terminated TiN(111)", "series": ["Interstitials diffusing along the coincidence interface of C54 TiSi2(001) with Ti-terminated TiN(111), in which the moving element changes", "Diffusion of C as an interstitial along interfaces of TiSi2 (C54), in which the liner or cap changes"], "method": "Plane-wave PAW r²SCAN, at a cutoff of 510 eV, with no spin–orbit coupling, zero-point energy, tunnelling or entropy. The periodic cell has 259 sites and one defect, 12.6 Å from its images. Its size is fixed, as are the atoms at its second interface, 13.0 Å away through the TiSi2 and 9.7 Å on the other side. The perfect crystal's cell has 96 sites, and meshes that are about as dense. A learned potential proposed the defect's forms and the hops between them, some of several atoms at once, from 4.5 Å into the TiSi2, where heights are negative, to 1.0 Å beyond the interface. The guest wasn't tried on the sites of the TiN or inside that, where it may lie lower. An optimiser of ours then relaxed on r²SCAN's forces the forms that might be lowest, and the forms and saddles of the lowest routes, aiming at 0.03 eV/Å, on 4 k-points and with a Gaussian smearing of 0.25 eV. Those runs had no spin. Hops in which atoms pass from site to site in a ring round the cell, or that take an antisite about half its width from the rest of the defect, were left out. Each relaxed hop was traced from end to end, in steps that move no atom by more than about 1 Å, so a short one may have no points but its ends and its top. No frequencies were calculated. Each energy is a single point on 19 k-points, with a search for lower electronic states, extrapolated from a smearing of 0.15 eV. There the program solves a few k-points and interpolates to the rest, and the search's trials take a coarser mesh. The other methods are such single points on r²SCAN's deciding structures, on 19 k-points, scaled to their own volume of TiSi2: PBEsol (480 eV, lengths × 0.996) and RPBE (480 eV, lengths × 1.0114). Lengths, charges and moments are r²SCAN's. A route is a chain of hops that carries C on without end, at least partly along the named direction, and its migration barrier is its highest point over that defect's lowest form. Each migration barrier counts from the lowest state in its own cell, so where the interface binds the mover it can have a higher one than the crystal and still carry more.", "known_errors": "In random cases without a gap, a second search, twice as hard and on another potential, changed the easiest direction's value by 0.03 eV on average (2% of the mean value), and by over 0.1 eV in 4 of 32, and the other direction's by 0.02 eV on average (1% of the mean value), and by over 0.1 eV in 3 of 32. In tests, mostly of metals' grain boundaries, a new search in a cell of about twice the area changed the easiest direction's value by 0.15 eV on average (8% of the mean value), and by over 0.1 eV in 7 of 12, and the other direction's by 0.13 eV on average (6% of the mean value), and by over 0.1 eV in 3 of 11. One ordered boundary or interface at 0 K isn't a real one, which is more disordered and has many routes.", "lab_check": "This sort missed its lab check, of activation energies along wires' interfaces. Differences between liners or caps were off by 0.39 eV, or 128% of their measured size. Real liners and caps are often amorphous, and ours are crystals.", "clean_interface": {"method": "r²SCAN", "surface_cells_of_wire_and_partner": [7, 19], "angle_between_their_shortest_lattice_vectors_deg": 4.2, "wire_strain_percent": 0, "partner_principal_strains_percent": [-3.1, -3.6], "wire_thickness_A": 13.0, "partner_thickness_A": 9.7, "wire_atoms_in_a_full_layer": 21, "wire_atoms_added_at_the_interface": 0, "wires_outer_layers": [{"atoms": 21, "spacing_from_the_partners_first_layer_A": 2.31}], "pairs_across_the_interface": {"Si-N": {"shortest_A": 3.43}, "Si-Ti": {"shortest_A": 2.47, "within_3.25_A": {"pairs_per_nm2": 26.2, "mean_A": 2.76}}, "Ti-N": {"shortest_A": 3.65}, "Ti-Ti": {"shortest_A": 2.58, "within_3.84_A": {"pairs_per_nm2": 21.8, "mean_A": 3.21}}}, "work_of_separation_J_m2": 3.96, "work_of_parting_one_layer_within_the_wire_J_m2": 2.94, "doubts": ["Some of these results are doubtful; see the notes after them."], "found_by": "learned potentials' searches over translations and the number of the wire's formula units, with the lowest forms relaxed in r²SCAN. The orientation and termination were chosen, and the interface was kept sharp.", "notes_on_the_results": {"doubts": ["It has an electronic state 0.27 eV a cell below the one in which it was relaxed."]}}, "doubts": ["Some of these results are doubtful; see the notes after them."], "in_the_perfect_crystal": [{"defect": "C as an interstitial", "searched": {"PET-MAD": {"starts": 45, "forms": 7, "paths": 234}, "r²SCAN": {"forms": 3, "paths": 7, "further_tops_looked_at": 30}}, "forms": [{"form": "A", "C": {"neighbours_A": {"Si": [1.91, 1.92, 2.01, 2.01]}, "next_atom_beyond_those_A": 2.51, "Voronoi_volume_A3": 8.9, "Bader_charge_e": -2.71}, "over_the_lowest_form_eV": {"r²SCAN": 0.0}}, {"form": "B", "C": {"neighbours_A": {"Si": [1.85, 2.0, 2.02], "Ti": [1.92]}, "next_atom_beyond_those_A": 2.43, "Voronoi_volume_A3": 9.4, "Bader_charge_e": -2.38}, "over_the_lowest_form_eV": {"r²SCAN": 0.9}}], "main_hops": [{"hop": 1, "between_forms": ["B", "B"], "atoms_that_move_A": [["C", 1.33]], "C_at_the_top": {"neighbours_A": {"Si": [1.79, 2.2, 2.32], "Ti": [1.89, 2.35, 2.35]}, "next_atom_beyond_those_A": 2.77, "Voronoi_volume_A3": 9.6, "Bader_charge_e": -1.97}, "top_over_its_two_ends_eV": {"r²SCAN": [0.04, 0.04]}, "top_over_the_lowest_form_eV": {"r²SCAN": 0.93}}, {"hop": 2, "between_forms": ["A", "B"], "atoms_that_move_A": [["C", 1.19]], "C_at_the_top": {"neighbours_A": {"Si": [1.89, 1.89, 1.99], "Ti": [2.0]}, "next_atom_beyond_those_A": 2.35, "Voronoi_volume_A3": 9.4, "Bader_charge_e": -2.46}, "top_over_its_two_ends_eV": {"r²SCAN": [0.98, 0.08]}, "top_over_the_lowest_form_eV": {"r²SCAN": 0.98}}], "lowest_route_in_any_direction": {"hops_in_a_repeat": 6, "repeat_A": 4.78, "highest_hop": 2, "migration_barrier_eV": {"r²SCAN": 0.98, "PBEsol": 0.94, "RPBE": 0.84}}}], "at_the_interface": [{"defect": "C as an interstitial", "searched": {"PET-MAD": {"starts": 224, "forms": 82, "paths": 310}, "r²SCAN": {"forms": 13, "paths": 11, "further_tops_looked_at": 3}}, "forms": [{"form": "A", "C": {"height_A": -0.33, "neighbours_A": {"Si": [1.86, 1.9]}, "next_atom_beyond_those_A": 2.11, "Voronoi_volume_A3": 9.3, "moment_muB": -0.0}, "over_the_lowest_form_eV": {"r²SCAN": 0.0}}, {"form": "B", "C": {"height_A": -0.22, "neighbours_A": {"Si": [1.9, 1.98], "Ti": [2.06, 2.11, 2.2, 2.26]}, "next_atom_beyond_those_A": 3.02, "Voronoi_volume_A3": 9.3, "moment_muB": 0.0}, "over_the_lowest_form_eV": {"r²SCAN": 0.25}}, {"form": "C", "C": {"height_A": -0.21, "neighbours_A": {"Si": [1.92, 1.93], "Ti": [2.08, 2.14, 2.16, 2.21]}, "next_atom_beyond_those_A": 3.04, "Voronoi_volume_A3": 9.0, "moment_muB": -0.0}, "over_the_lowest_form_eV": {"r²SCAN": 0.35}}, {"form": "D", "C": {"height_A": -0.27, "neighbours_A": {"Si": [1.88, 1.9]}, "next_atom_beyond_those_A": 2.15, "Voronoi_volume_A3": 9.4, "moment_muB": -0.0}, "over_the_lowest_form_eV": {"r²SCAN": 0.36}}, {"form": "E", "C": {"height_A": -0.31, "neighbours_A": {"Si": [1.85, 1.93]}, "next_atom_beyond_those_A": 2.18, "Voronoi_volume_A3": 9.7, "moment_muB": 0.0}, "atoms_between_sites": ["C", "Si"], "host_atoms_well_off_their_sites": 1, "over_the_lowest_form_eV": {"r²SCAN": 0.53}}, {"form": "F", "C": {"height_A": -0.3, "neighbours_A": {"Si": [1.87, 1.88]}, "next_atom_beyond_those_A": 2.12, "Voronoi_volume_A3": 9.4, "moment_muB": -0.0}, "over_the_lowest_form_eV": {"r²SCAN": 0.55}}, {"form": "G", "C": {"height_A": -0.23, "neighbours_A": {"Si": [1.88, 2.14], "Ti": [2.03, 2.11, 2.15, 2.21]}, "next_atom_beyond_those_A": 2.66, "Voronoi_volume_A3": 9.2, "moment_muB": 0.0}, "over_the_lowest_form_eV": {"r²SCAN": 1.11}}], "main_hops": [{"hop": 1, "between_forms": ["D", "G"], "atoms_that_move_A": [["C", 1.79]], "C_at_the_top": {"height_A": -0.19, "neighbours_A": {"Si": [1.84], "Ti": [2.0, 2.01, 2.11]}, "next_atom_beyond_those_A": 2.44, "Voronoi_volume_A3": 9.5, "moment_muB": 0.0}, "top_over_its_two_ends_eV": {"r²SCAN": [0.91, 0.16]}, "top_over_the_lowest_form_eV": {"r²SCAN": 1.27}}, {"hop": 2, "between_forms": ["B", "C"], "atoms_that_move_A": [["C", 2.86]], "C_at_the_top": {"height_A": -0.15, "neighbours_A": {"Si": [1.79], "Ti": [1.99, 2.06, 2.15, 2.19]}, "next_atom_beyond_those_A": 2.61, "Voronoi_volume_A3": 9.6, "moment_muB": 0.0}, "top_over_its_two_ends_eV": {"r²SCAN": [1.03, 0.93]}, "top_over_the_lowest_form_eV": {"r²SCAN": 1.29}}, {"hop": 3, "between_forms": ["E", "C"], "atoms_that_move_A": [["C", 2.59], ["Si", 0.82]], "C_at_the_top": {"height_A": -0.25, "neighbours_A": {"Si": [1.85, 2.33], "Ti": [1.97, 2.03, 2.24]}, "next_atom_beyond_those_A": 2.68, "Voronoi_volume_A3": 9.9, "moment_muB": 0.0}, "top_over_its_two_ends_eV": {"r²SCAN": [1.07, 1.25]}, "top_over_the_lowest_form_eV": {"r²SCAN": 1.6}}, {"hop": 4, "between_forms": ["F", "E"], "atoms_that_move_A": [["C", 2.04]], "C_at_the_top": {"height_A": -0.23, "neighbours_A": {"Si": [1.84], "Ti": [1.97, 2.02, 2.19]}, "next_atom_beyond_those_A": 2.5, "Voronoi_volume_A3": 9.9, "moment_muB": 0.0}, "top_over_its_two_ends_eV": {"r²SCAN": [1.18, 1.2]}, "top_over_the_lowest_form_eV": {"r²SCAN": 1.73}}], "lowest_route_along_[110]": {"hops_in_a_repeat": 11, "repeat_A": {"[110]": 2.31, "the normal to [110]": 12.4}, "highest_hop": 4, "migration_barrier_eV": {"r²SCAN": 1.73, "PBEsol": 1.74, "RPBE": 1.56}}, "lowest_route_along_the_normal_to_[110]": {"hops_in_a_repeat": 11, "repeat_A": {"[110]": 2.31, "the normal to [110]": 12.4}, "highest_hop": 4, "migration_barrier_eV": {"r²SCAN": 1.73, "PBEsol": 1.74, "RPBE": 1.56}}}], "result": {"in the perfect crystal": {"migration_barrier_eV": {"r²SCAN": 0.98, "PBEsol": 0.94, "RPBE": 0.84}}, "along [110]": {"migration_barrier_eV": {"r²SCAN": 1.73, "PBEsol": 1.74, "RPBE": 1.56}}, "along the normal to [110]": {"migration_barrier_eV": {"r²SCAN": 1.73, "PBEsol": 1.74, "RPBE": 1.56}}, "segregation_energy_eV_negative_if_bound": {"r²SCAN": -2.47, "PBEsol": -2.42, "RPBE": -2.33}, "easiest_top_over_the_lowest_state_in_the_perfect_crystal_eV": {"r²SCAN": -0.73, "PBEsol": -0.68, "RPBE": -0.77}, "easiest_direction_less_the_perfect_crystal_eV": {"r²SCAN": 0.75, "PBEsol": 0.8, "RPBE": 0.72}, "agreement": "The methods agree on the sign. In r²SCAN, PBEsol and RPBE the migration barrier is higher along the interface. They span 0.08 eV, or 10% of the largest.", "with_the_segregation_energy_counted": {"about": "That difference plus the segregation energy is the change in the activation energy of the flux that this defect carries, while it's dilute and in equilibrium with the perfect crystal. A strongly bound one soon fills its sites, and then gains less. Another defect may carry more.", "easiest_direction_less_the_perfect_crystal_eV": {"r²SCAN": -1.71, "PBEsol": -1.62, "RPBE": -1.61}, "agreement": "The methods agree on the sign. In r²SCAN, PBEsol and RPBE that flux has a lower activation energy along the interface. They span 0.10 eV, or 6% of the largest."}, "log10_rates": {"about": "The common logarithm of (kT/h) exp(−E/kT), per second, with that migration barrier as E. The prefactor is assumed, and entropies and correlation are left out, so it may be off by a few powers of ten. It's for a defect that is already there.", "at_100_C": {"easiest direction": {"r²SCAN": -10.5, "PBEsol": -10.6, "RPBE": -8.2, "spread": 2.4}, "perfect crystal": {"r²SCAN": -0.3, "PBEsol": 0.2, "RPBE": 1.5, "spread": 1.8}}, "at_400_C": {"easiest direction": {"r²SCAN": 0.2, "PBEsol": 0.1, "RPBE": 1.5, "spread": 1.4}, "perfect crystal": {"r²SCAN": 5.8, "PBEsol": 6.1, "RPBE": 6.9, "spread": 1.1}}}}, "structures": {"of": "C as an interstitial, at the interface, relaxed in r²SCAN", "cell_A": [[11.873, 4.1324, 0.0], [2.3153, 12.3972, 0.0], [-0.4881, -0.3071, 22.7451]], "interface_at_z_A": 11.37, "symbols": "Ti Si Si Ti Si Si Ti Si Si Ti Si Si Ti Si Si Ti Si Si Ti Si Si N N N N N N N N N N N N N N N N N N N Ti Ti Ti Ti Ti Ti Ti Ti Ti Ti Ti Ti Ti Ti Ti Ti Ti Ti Ti Ti Si Si Ti Si Si Ti Si Si Ti Si Si Ti Si Si Ti Si Si Ti Si Si Ti Si Si Ti Si Si Ti Si Si Ti Si Si Ti Si Si Ti Si Si Ti Si Si Ti Si Si Ti Si Si Ti Si Si Ti Si Si Ti Si Si Ti Si Si Ti Si Si Ti Si Si Ti Si Si Ti Si Si Ti Si Si Ti Si Si Ti Si Si Ti Si Si Ti Si Si Ti Si Si Ti Si Si Ti Si Si Ti Si Si Ti Si Si Ti Si Si Ti Ti Ti Ti Ti Ti Ti Ti Ti Ti Ti Ti Ti Ti Ti Ti Ti Ti Ti N N N N N N N N N N N N N N N N N N N Ti Ti Ti Ti Ti Ti Ti Ti Ti Ti Ti Ti Ti Ti Ti Ti Ti Ti Ti N N N N N N N N N N N N N N N N N N N Ti Ti Ti Ti Ti Ti Ti Ti Ti Ti Ti Ti Ti Ti Ti Ti Ti Ti Ti C", "lowest_form_A": [[10.78, 3.99, 22.34], [1.66, 9.38, 22.08], [3.86, 11.01, 22.12], [1.28, 3.96, 22.32], [1.2, 1.2, 22.13], [3.49, 2.71, 22.09], [6.07, 3.89, 22.26], [8.49, 13.6, 22.07], [10.8, 15.09, 22.11], [3.9, 8.21, 22.34], [3.76, 5.58, 22.23], [6.18, 6.66, 22.09], [8.49, 8.15, 22.32], [8.52, 5.52, 22.1], [10.83, 6.71, 22.5], [6.21, 12.27, 22.3], [6.18, 9.6, 22.48], [8.54, 10.79, 22.1], [10.92, 12.4, 22.26], [10.83, 9.56, 22.09], [1.32, 6.6, 22.24], [5.99, 2.88, 18.67], [3.14, 3.07, 18.7], [6.67, 12.86, 18.7], [7.94, 10.29, 18.73], [1.49, 0.72, 18.71], [5.06, 10.46, 18.77], [6.32, 7.89, 18.76], [10.49, 5.06, 18.76], [2.17, 10.71, 18.74], [3.45, 8.09, 18.72], [4.68, 5.48, 18.72], [11.15, 15.07, 18.68], [12.44, 12.46, 18.71], [1.85, 5.72, 18.75], [9.55, 12.66, 18.68], [10.83, 10.04, 18.68], [12.1, 7.46, 18.77], [9.22, 7.67, 18.74], [7.62, 5.27, 18.7], [6.11, 4.57, 19.76], [3.23, 4.67, 19.95], [4.56, 2.11, 19.88], [8.08, 11.99, 19.93], [1.66, 2.39, 19.91], [5.14, 12.14, 19.87], [6.49, 9.55, 20.03], [10.57, 6.72, 20.02], [0.03, -0.02, 19.91], [3.5, 9.74, 19.92], [4.81, 7.1, 19.93], [8.97, 4.28, 19.94], [12.47, 14.15, 19.89], [1.94, 7.45, 19.95], [9.67, 14.33, 19.91], [10.93, 11.7, 19.77], [12.23, 9.16, 19.92], [9.32, 9.36, 19.87], [7.72, 6.92, 19.89], [12.55, 14.63, 1.53], [3.03, 9.08, 1.64], [3.06, 11.87, 1.62], [0.7, 2.2, 1.72], [5.34, 13.25, 1.6], [3.07, 3.65, 1.63], [5.42, 2.24, 1.52], [10.11, 13.24, 1.58], [7.85, 3.63, 1.59], [3.04, 6.36, 1.68], [5.36, 4.98, 1.6], [5.47, 7.74, 1.7], [7.8, 6.36, 1.61], [10.12, 5.0, 1.69], [10.16, 7.75, 1.72], [5.39, 10.52, 1.7], [7.8, 9.09, 1.71], [7.84, 11.85, 1.64], [10.17, 10.5, 1.6], [12.5, 9.1, 1.68], [12.6, 11.89, 1.6], [3.03, 10.49, 3.78], [3.08, 7.75, 3.79], [5.39, 9.09, 3.8], [3.06, 2.23, 3.76], [5.44, 11.92, 3.79], [7.72, 13.25, 3.73], [10.14, 14.63, 3.75], [10.21, 11.91, 3.74], [12.49, 13.25, 3.74], [5.44, 6.33, 3.79], [5.48, 3.6, 3.73], [7.77, 4.94, 3.78], [10.19, 6.34, 3.82], [10.24, 3.6, 3.77], [0.66, 0.8, 3.82], [7.8, 10.5, 3.78], [7.84, 7.72, 3.8], [10.15, 9.12, 3.78], [12.55, 10.52, 3.77], [0.72, 3.62, 3.8], [3.03, 4.96, 3.78], [1.84, 8.44, 5.9], [4.2, 7.02, 5.89], [4.25, 9.81, 5.9], [4.22, 12.54, 5.95], [6.56, 11.15, 5.89], [4.31, 1.57, 5.88], [8.97, 12.56, 5.86], [11.32, 11.18, 5.88], [11.39, 13.96, 5.9], [4.24, 4.27, 5.9], [6.6, 2.9, 5.91], [6.66, 5.64, 5.94], [9.01, 4.27, 5.93], [13.67, 15.3, 5.95], [11.43, 5.64, 5.96], [6.6, 8.38, 5.9], [8.94, 6.98, 5.93], [8.99, 9.77, 5.87], [11.35, 8.4, 5.89], [1.84, 2.86, 5.9], [1.88, 5.67, 5.89], [4.21, 8.4, 7.99], [4.24, 5.68, 8.05], [6.54, 6.99, 8.06], [6.58, 12.56, 7.98], [6.67, 9.78, 7.98], [8.99, 11.12, 7.93], [11.36, 12.55, 8.06], [11.36, 9.81, 7.98], [1.79, 7.02, 7.98], [6.61, 4.28, 8.15], [9.04, 13.92, 7.99], [11.31, 15.28, 8.1], [11.43, 4.27, 8.17], [1.92, 9.8, 8.08], [4.22, 11.11, 8.08], [9.0, 8.39, 8.01], [9.06, 5.66, 8.1], [11.32, 7.04, 8.03], [1.89, 4.25, 7.99], [1.94, 1.52, 8.1], [4.22, 2.91, 8.08], [2.9, 6.29, 10.09], [5.13, 5.1, 10.36], [5.4, 7.85, 10.16], [5.61, 10.53, 10.12], [7.77, 8.79, 10.17], [7.92, 11.95, 9.9], [10.08, 10.46, 10.12], [12.5, 9.04, 9.96], [12.48, 11.9, 10.33], [5.58, 2.18, 10.1], [10.18, 13.12, 10.32], [7.86, 3.52, 10.33], [12.6, 14.71, 10.18], [3.02, 8.92, 10.22], [3.34, 11.75, 10.35], [7.74, 6.18, 10.17], [10.18, 5.02, 10.36], [10.18, 7.84, 10.28], [0.6, 2.22, 10.13], [5.56, 13.3, 10.3], [2.93, 3.5, 10.32], [12.55, 14.1, 12.69], [9.69, 14.37, 12.5], [10.96, 11.76, 12.56], [12.16, 9.13, 12.41], [8.09, 11.95, 12.49], [9.29, 9.35, 12.53], [10.58, 6.68, 12.5], [5.11, 12.15, 12.55], [6.46, 9.54, 12.53], [7.73, 6.97, 12.65], [8.99, 4.33, 12.52], [3.57, 9.86, 12.48], [4.84, 7.1, 12.5], [6.2, 4.51, 12.55], [1.98, 7.44, 12.5], [3.29, 4.79, 12.51], [4.45, 2.15, 12.54], [1.65, 2.39, 12.56], [-0.09, 0.03, 12.54], [11.04, 13.4, 13.75], [8.17, 13.63, 13.71], [9.44, 11.01, 13.71], [10.72, 8.39, 13.69], [6.56, 11.22, 13.7], [7.83, 8.64, 13.75], [9.1, 6.01, 13.75], [3.65, 11.46, 13.75], [4.93, 8.82, 13.68], [6.22, 6.21, 13.72], [7.51, 3.6, 13.76], [2.11, 9.06, 13.72], [3.34, 6.45, 13.71], [4.62, 3.83, 13.7], [12.35, 10.78, 13.68], [1.72, 4.08, 13.66], [2.98, 1.42, 13.73], [0.11, 1.67, 13.73], [12.67, 15.79, 13.77], [11.17, 15.06, 14.97], [5.98, 2.88, 14.92], [9.56, 12.68, 14.93], [10.85, 10.06, 14.91], [6.67, 12.89, 14.94], [7.93, 10.28, 14.96], [9.22, 7.69, 14.96], [1.48, 0.72, 14.95], [5.06, 10.49, 14.94], [6.32, 7.89, 14.96], [7.6, 5.28, 14.96], [2.2, 10.72, 14.97], [3.45, 8.12, 14.94], [4.73, 5.5, 14.94], [12.46, 12.44, 14.95], [1.84, 5.71, 14.91], [3.1, 3.1, 14.94], [12.1, 7.47, 14.92], [10.48, 5.07, 14.96], [9.67, 14.33, 16.21], [4.48, 2.15, 16.2], [8.05, 11.94, 16.21], [9.33, 9.33, 16.22], [5.18, 12.16, 16.22], [6.44, 9.55, 16.23], [7.72, 6.95, 16.23], [-0.01, -0.0, 16.24], [3.57, 9.77, 16.23], [4.83, 7.16, 16.22], [6.1, 4.56, 16.21], [12.57, 14.12, 16.23], [1.96, 7.38, 16.22], [3.21, 4.77, 16.21], [10.94, 11.72, 16.2], [12.22, 9.12, 16.2], [1.6, 2.39, 16.22], [10.61, 6.73, 16.23], [8.99, 4.34, 16.23], [7.49, 3.61, 17.47], [4.59, 3.83, 17.47], [8.18, 13.6, 17.48], [9.44, 10.98, 17.46], [2.98, 1.43, 17.49], [6.56, 11.21, 17.52], [7.82, 8.6, 17.52], [0.11, 1.66, 17.53], [3.68, 11.44, 17.5], [4.95, 8.83, 17.53], [6.21, 6.22, 17.49], [12.68, 15.79, 17.52], [2.06, 9.04, 17.5], [3.34, 6.43, 17.5], [11.06, 13.39, 17.48], [12.34, 10.78, 17.47], [1.72, 4.05, 17.51], [10.72, 8.39, 17.5], [9.1, 6.0, 17.52], [7.89, 10.43, 11.04]], "top_of_the_easiest_route_A": [[10.78, 3.99, 22.34], [1.66, 9.38, 22.08], [3.86, 11.01, 22.12], [1.28, 3.96, 22.32], [1.2, 1.2, 22.13], [3.49, 2.71, 22.09], [6.07, 3.89, 22.26], [8.49, 13.6, 22.07], [10.8, 15.09, 22.11], [3.9, 8.21, 22.34], [3.76, 5.58, 22.23], [6.18, 6.66, 22.09], [8.49, 8.15, 22.32], [8.52, 5.52, 22.1], [10.83, 6.71, 22.5], [6.21, 12.27, 22.3], [6.18, 9.6, 22.48], [8.54, 10.79, 22.1], [10.92, 12.4, 22.26], [10.83, 9.56, 22.09], [1.32, 6.6, 22.24], [5.99, 2.88, 18.67], [3.14, 3.07, 18.7], [6.67, 12.86, 18.7], [7.94, 10.29, 18.73], [1.49, 0.72, 18.71], [5.06, 10.46, 18.77], [6.32, 7.89, 18.76], [10.49, 5.06, 18.76], [2.17, 10.71, 18.74], [3.45, 8.09, 18.72], [4.68, 5.48, 18.72], [11.15, 15.07, 18.68], [12.44, 12.46, 18.71], [1.85, 5.72, 18.75], [9.55, 12.66, 18.68], [10.83, 10.04, 18.68], [12.1, 7.46, 18.77], [9.22, 7.67, 18.74], [7.62, 5.27, 18.7], [6.11, 4.57, 19.76], [3.23, 4.67, 19.95], [4.56, 2.11, 19.88], [8.08, 11.99, 19.93], [1.66, 2.39, 19.91], [5.14, 12.14, 19.87], [6.49, 9.55, 20.03], [10.57, 6.72, 20.02], [0.03, -0.02, 19.91], [3.5, 9.74, 19.92], [4.81, 7.1, 19.93], [8.97, 4.28, 19.94], [12.47, 14.15, 19.89], [1.94, 7.45, 19.95], [9.67, 14.33, 19.91], [10.93, 11.7, 19.77], [12.23, 9.16, 19.92], [9.32, 9.36, 19.87], [7.72, 6.92, 19.89], [12.55, 14.68, 1.53], [3.03, 9.13, 1.63], [3.06, 11.92, 1.63], [0.71, 2.25, 1.71], [5.34, 13.29, 1.58], [3.08, 3.69, 1.62], [5.42, 2.28, 1.52], [10.11, 13.28, 1.57], [7.86, 3.68, 1.59], [3.05, 6.41, 1.67], [5.36, 5.03, 1.6], [5.48, 7.79, 1.71], [7.8, 6.41, 1.62], [10.12, 5.05, 1.68], [10.17, 7.8, 1.72], [5.39, 10.56, 1.7], [7.8, 9.14, 1.71], [7.84, 11.89, 1.65], [10.18, 10.54, 1.6], [12.49, 9.15, 1.67], [12.61, 11.94, 1.59], [3.0, 10.55, 3.78], [3.05, 7.81, 3.78], [5.37, 9.16, 3.8], [3.04, 2.28, 3.74], [5.41, 11.97, 3.79], [7.7, 13.3, 3.71], [10.12, 14.68, 3.74], [10.18, 11.97, 3.72], [12.46, 13.31, 3.73], [5.4, 6.38, 3.79], [5.46, 3.66, 3.72], [7.74, 5.0, 3.78], [10.15, 6.41, 3.83], [10.21, 3.67, 3.77], [0.62, 0.86, 3.81], [7.77, 10.56, 3.8], [7.81, 7.78, 3.81], [10.11, 9.18, 3.78], [12.52, 10.58, 3.75], [0.68, 3.68, 3.78], [2.99, 5.02, 3.76], [1.82, 8.54, 5.88], [4.18, 7.12, 5.89], [4.23, 9.9, 5.9], [4.19, 12.64, 5.94], [6.53, 11.25, 5.9], [4.29, 1.66, 5.86], [8.94, 12.65, 5.84], [11.29, 11.29, 5.85], [11.36, 14.05, 5.9], [4.23, 4.38, 5.86], [6.57, 2.99, 5.9], [6.64, 5.74, 5.95], [8.98, 4.37, 5.94], [13.64, 15.4, 5.94], [11.4, 5.74, 5.95], [6.58, 8.48, 5.92], [8.91, 7.09, 5.95], [8.98, 9.88, 5.9], [11.33, 8.5, 5.87], [1.82, 2.95, 5.86], [1.86, 5.78, 5.85], [4.18, 8.51, 8.0], [4.18, 5.77, 8.03], [6.5, 7.12, 8.1], [6.52, 12.7, 8.0], [6.61, 9.91, 8.01], [8.9, 11.27, 7.97], [11.3, 12.65, 8.06], [11.25, 9.94, 7.92], [1.75, 7.14, 7.96], [6.54, 4.37, 8.15], [9.0, 14.0, 7.98], [11.23, 15.37, 8.09], [11.37, 4.37, 8.15], [1.85, 9.91, 8.06], [4.16, 11.24, 8.06], [8.93, 8.51, 8.09], [8.99, 5.76, 8.11], [11.25, 7.15, 8.01], [1.8, 4.38, 7.93], [1.88, 1.66, 8.08], [4.15, 3.0, 7.96], [2.87, 6.46, 10.08], [5.18, 5.4, 10.32], [5.4, 8.02, 10.22], [5.46, 10.63, 10.12], [7.8, 9.2, 10.33], [7.75, 12.02, 9.98], [10.12, 10.57, 10.1], [12.34, 9.23, 9.88], [12.45, 12.05, 10.36], [5.47, 2.35, 10.07], [10.13, 13.18, 10.33], [7.79, 3.62, 10.32], [12.51, 14.82, 10.17], [2.93, 9.07, 10.16], [3.2, 11.79, 10.33], [7.72, 6.35, 10.18], [10.15, 5.09, 10.36], [10.08, 7.91, 10.34], [0.51, 2.34, 10.11], [5.38, 13.38, 10.3], [2.56, 3.89, 10.2], [12.56, 14.08, 12.66], [9.7, 14.37, 12.51], [10.95, 11.73, 12.56], [12.21, 9.08, 12.37], [8.11, 11.91, 12.43], [9.34, 9.29, 12.56], [10.6, 6.67, 12.5], [5.16, 12.13, 12.54], [6.42, 9.48, 12.5], [7.73, 6.94, 12.69], [8.98, 4.32, 12.52], [3.58, 9.84, 12.48], [4.86, 7.05, 12.49], [6.15, 4.47, 12.52], [1.98, 7.41, 12.53], [3.3, 4.74, 12.5], [4.51, 2.08, 12.69], [1.71, 2.37, 12.51], [-0.08, 0.02, 12.57], [11.06, 13.38, 13.74], [8.24, 13.55, 13.74], [9.46, 10.97, 13.71], [10.74, 8.36, 13.7], [6.58, 11.18, 13.68], [7.83, 8.61, 13.75], [9.12, 5.99, 13.75], [3.66, 11.45, 13.73], [4.94, 8.79, 13.69], [6.22, 6.18, 13.73], [7.51, 3.59, 13.76], [2.11, 9.04, 13.71], [3.35, 6.43, 13.72], [4.63, 3.8, 13.78], [12.35, 10.75, 13.66], [1.75, 4.04, 13.66], [2.99, 1.39, 13.78], [0.14, 1.66, 13.72], [12.68, 15.77, 13.76], [11.19, 15.05, 14.96], [6.01, 2.86, 14.96], [9.58, 12.64, 14.93], [10.86, 10.04, 14.91], [6.69, 12.84, 14.95], [7.95, 10.25, 14.93], [9.23, 7.67, 14.97], [1.49, 0.69, 14.96], [5.07, 10.47, 14.92], [6.33, 7.88, 14.97], [7.61, 5.26, 14.96], [2.2, 10.69, 14.96], [3.46, 8.1, 14.93], [4.74, 5.48, 14.95], [12.47, 12.43, 14.95], [1.84, 5.69, 14.9], [3.1, 3.08, 14.97], [12.11, 7.44, 14.91], [10.48, 5.06, 14.96], [9.69, 14.31, 16.22], [4.49, 2.13, 16.22], [8.07, 11.92, 16.22], [9.34, 9.32, 16.22], [5.18, 12.14, 16.22], [6.45, 9.54, 16.23], [7.73, 6.94, 16.24], [-0.01, -0.02, 16.24], [3.58, 9.76, 16.23], [4.83, 7.15, 16.23], [6.1, 4.54, 16.22], [12.57, 14.11, 16.23], [1.97, 7.36, 16.21], [3.22, 4.76, 16.21], [10.96, 11.7, 16.21], [12.22, 9.11, 16.21], [1.6, 2.37, 16.23], [10.62, 6.72, 16.23], [9.0, 4.33, 16.23], [7.5, 3.6, 17.47], [4.59, 3.82, 17.48], [8.19, 13.6, 17.48], [9.44, 10.98, 17.46], [2.98, 1.42, 17.5], [6.56, 11.2, 17.51], [7.82, 8.6, 17.53], [0.12, 1.66, 17.52], [3.69, 11.43, 17.5], [4.95, 8.82, 17.53], [6.21, 6.22, 17.49], [12.69, 15.79, 17.52], [2.06, 9.04, 17.5], [3.34, 6.42, 17.5], [11.07, 13.39, 17.47], [12.34, 10.77, 17.47], [1.72, 4.04, 17.51], [10.73, 8.38, 17.5], [9.11, 6.0, 17.52], [3.96, 3.16, 11.14]]}, "notes_on_the_results": {"doubts": ["For C as an interstitial, at the interface: in r²SCAN and RPBE, the cell without the defect is magnetic, which may be an artefact.", "For C as an interstitial, at the interface: the final single point at its lowest form is magnetic, which lowers it by 0.25 eV in r²SCAN and 0.05 eV in RPBE, and it wasn't relaxed in that state.", "For C as an interstitial, at the interface: the final single point at its highest point along [110] is magnetic, which lowers it by 0.29 eV in r²SCAN and 0.06 eV in RPBE, and it wasn't relaxed in that state.", "For C as an interstitial, at the interface: the final single point at its highest point along the normal to [110] is magnetic, which lowers it by 0.29 eV in r²SCAN and 0.06 eV in RPBE, and it wasn't relaxed in that state."]}, "run_times": ["search for forms and paths on the learned potential PET-MAD (260 atoms): 5,724 s on 16 vCPUs (Intel Xeon).", "r²SCAN relaxations of forms, paths and saddles in the DFT code, 23 runs (260 atoms): 484 to 12,582 s each on 16 vCPUs (AMD EPYC, AMD EPYC 9755, Intel Xeon, Intel Xeon 6975P-C, Intel Xeon Platinum 8259CL).", "search for forms and paths on the learned potential PET-MAD, 17 runs (97 to 260 atoms): 4 to 1,673 s each on 8 vCPUs (AMD EPYC, Intel Xeon).", "r²SCAN single point, with a search for lower electronic states, in the DFT code, 11 runs (260 atoms): 141 to 240 s each on one H100.", "PBEsol stresses of the perfect crystal, for its lattice, in the DFT code (6 atoms): 76 s on 16 vCPUs (AMD EPYC).", "PBEsol single point, with a search for lower electronic states, in the DFT code, 2 runs (260 atoms): 111 to 138 s each on one H100.", "RPBE stresses of the perfect crystal, for its lattice, in the DFT code (6 atoms): 59 s on 16 vCPUs (AMD EPYC).", "RPBE single point, with a search for lower electronic states, in the DFT code, 2 runs (260 atoms): 109 to 155 s each on one H100.", "r²SCAN single point, with a search for lower electronic states, in the DFT code (259 atoms): 137 s on one H200.", "PBEsol single point, with a search for lower electronic states, in the DFT code (259 atoms): 158 s on one H200.", "RPBE single point, with a search for lower electronic states, in the DFT code (259 atoms): 99 s on one H200.", "r²SCAN relaxations of forms, paths and saddles in the DFT code, 21 runs (97 atoms): 49 to 1,120 s each on 8 vCPUs (AMD EPYC, AMD EPYC 9755, Intel Xeon).", "r²SCAN single point, with a search for lower electronic states, in the DFT code, 5 runs (96 to 97 atoms): 404 to 663 s each on 8 vCPUs (AMD EPYC, AMD EPYC 9755, Intel Xeon).", "PBEsol single point, with a search for lower electronic states, in the DFT code, 4 runs (96 to 97 atoms): 241 to 385 s each on 8 vCPUs (AMD EPYC, AMD EPYC 9755).", "RPBE single point, with a search for lower electronic states, in the DFT code, 4 runs (96 to 97 atoms): 206 to 394 s each on 8 vCPUs (AMD EPYC, AMD EPYC 9755)."]}